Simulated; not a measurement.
{"property": "binding of a point defect to a dislocation", "host": "Mo", "host_structure": "bcc", "dislocation": "1/2⟨111⟩ 71° mixed dislocation", "burgers_vector": "1/2⟨111⟩, 2.71 Å long", "line": "⟨111⟩", "glide_plane": "{110}", "defect": "Ni in place of Mo", "series": ["Substitutes for Mo, and its vacancy, at the 1/2⟨111⟩ 71° mixed dislocation in Mo, by defect", "Ni in place of Mo at the dislocations of Mo, by dislocation", "Substitutional Ni at the 1/2⟨111⟩ 71° mixed dislocation in bcc elements, by host"], "definition": "The defect's energy in the perfect crystal less that at its best place found at the core, each over the same cell without it, so that a positive value means attraction. The defect is defined by the atoms added and removed, and may take any shape.", "cell": "A periodic cell of 609 atoms, 8.1 Å long along the line, has two straight dislocations of opposite sign. Each lies 22 Å from the nearest other, and the cell was strained to cancel its mean normal stresses across the line, which leaves shear stresses of up to 0.6 GPa. One dislocation takes the defect.", "method": "Plane-wave PAW DFT in our DFT code, at 0 K, with no vibrations or spin–orbit coupling. Every run has a cutoff of 330 eV (the middle of its fade, and below the program's default for many elements) and Gaussian smearing of 0.25 eV. PBEsol relaxed the structures, at its own lattice. The values in r²SCAN and RPBE are single points on those, scaled to each one's own volume. Each supercell's energy follows our DFT code's search for lower electronic states, magnetic ones included. The reference is a perfect supercell of 216 atoms with the same length along the line. Forces are under 0.02 eV/Å, with the atoms over 11 Å across the line from the defect held, on a 1×1×2 k-mesh that is shifted by a quarter step. Half-shifted meshes of 2×2×8 and 3×3×8 in the two cells, run from the same moments with no new search, change PBEsol's binding by +0.00 eV, which is added to each method's value. They also decide between places within 0.08 eV.", "search": "At the core the learned potential PET-OMat made 33 relaxations, from unlike sites and from random leaps. DFT relaxed 5 structures: the lowest of those and some sites picked for their strain or bonding. The perfect crystal was searched likewise, with 1 in DFT.", "known_errors": "This kind of calculation narrowly missed its check against measurements. r²SCAN gave 9 of 13 bindings within a factor of 1.5 (median error 18%), while H in Al, N in Fe, O in Ta and Ag in Al were 36 to 70% too weak. Differences between like cases had 13 of 16 signs right, but a median error of 53%, where 50% was allowed. That covers only the hosts Al, Fe, Ni, Cu, Ag, Ta and W. In a test with embedded-atom potentials, this cell bound a vacancy 9% more strongly in W and 9% more strongly in Fe than a cell over twice as wide. In 5 DFT repeats, a line at least half as long again changed the binding by 0.015 eV (3%) on average. In 11 random cases, a search twice as wide and from another seed changed none by over 0.03 eV (3%). On nine bindings in Al, Cu, Mo and W, eight of them in smaller cells, r²SCAN in VASP differed by 0.012 eV (2%) on average, and by at most 0.035 eV (9%). On 27 in Al, Nb and Ta it differed by 0.029 eV (4%) on average, and most for Fe, whose moments differed too: by 0.12 eV (14%) in Ta, and by 0.23 eV in Nb, where our DFT code found no binding. In 58 tests of r²SCAN, PBEsol and RPBE on small cells, these settings gave forces within 0.5% of those at 600 eV with the default cores.", "binding_energy_eV": {"PBEsol": 1.35, "r²SCAN": 1.42, "RPBE": 1.23}, "agreement": "All find attraction. They span 0.19 eV, or 14% of their mean size.", "by_place": {"about": "PBEsol's binding at each unlike place that it relaxed, on the relaxations' mesh, plus the finer meshes' change of the best place's binding. So the other rows can be 0.1 eV off.", "columns": ["x from the core's middle (Å)", "y", "the clean site's volume (% over the crystal's)", "nearest atoms", "binding (eV)"], "rows": [[-1.2, -0.7, -3.4, "12 Mo at 2.43–2.97 Å", 1.35], [1.3, -0.6, -3.1, "12 Mo at 2.43–2.99 Å", 1.32], [0.0, -2.8, -4.9, "14 Mo at 2.59–3.10 Å", 0.47], [-0.7, 1.8, 12.4, "10 Mo at 2.51–3.01 Å", 0.42], [-18.5, 0.2, 0.0, "14 Mo at 2.70–3.08 Å", 0.04, "between the dislocations"]]}, "structures_in_PBEsol": {"about": "Of the main states. Atoms are given in Å from the guest, with z along the line, and at the core y normal to {110}. The crystal's nearest neighbours are 2.71 Å apart. A Löwdin charge depends on its basis, and suits only a comparison of the two places.", "clean_core": {"atoms_unlike_the_crystal's_by_common_neighbour_analysis_in_2.71_ang_of_line": {"other": 4}}, "at_the_core": {"ang_from_the_core's_middle": 1.4, "side": "the extra half-plane's (compressed)", "clean_site's_Voronoi_volume_percent_over_the_crystal's": -3.4, "nearest_atoms": "12 Mo at 2.43–2.97 Å", "ang_off_its_site": 0.17, "host_atoms_that_moved_over_0.3_bonds": 0, "Lowdin_charge_e": 0.43, "moment_added_to_the_cell_muB": 0.0, "atoms": ["Ni 0.00 0.00 0.00", "Mo -2.26 0.35 -0.81", "Mo 2.25 0.25 0.88", "Mo -1.24 -2.03 0.98", "Mo 1.21 -2.09 -0.90", "Mo 0.02 0.14 -2.67", "Mo 0.05 0.18 2.69", "Mo -0.17 2.47 1.27", "Mo -0.21 2.43 -1.39", "Mo 2.27 0.19 -1.76", "Mo -1.22 -2.01 -1.71", "Mo -2.25 0.30 1.86", "Mo 1.19 -2.05 1.79", "Mo 2.86 2.57 -0.25", "Mo -3.05 2.63 0.24"]}, "in_the_perfect_crystal": {"nearest_atoms": "14 Mo at 2.71–3.08 Å", "ang_off_its_site": 0.0, "host_atoms_that_moved_over_0.3_bonds": 0, "Lowdin_charge_e": 0.43, "moment_added_to_the_cell_muB": 0.0, "atoms": ["Ni 0.00 0.00 0.00", "Mo 0.00 0.00 2.71", "Mo 1.28 2.21 -0.91", "Mo 0.00 0.00 -2.71", "Mo -2.56 0.00 -0.91", "Mo -1.28 -2.22 0.90", "Mo 2.56 0.00 0.90", "Mo -1.28 2.22 0.91", "Mo 1.28 -2.22 -0.91", "Mo -1.25 2.17 -1.78", "Mo 1.25 -2.17 1.78", "Mo 1.25 2.17 1.78", "Mo -2.51 0.00 1.78", "Mo -1.25 -2.17 -1.78", "Mo 2.51 0.00 -1.78"]}}, "run_times": ["PBEsol relaxation of the host alone in the dipole's cell, with a search for lower electronic states, in our DFT code (609 atoms): 175 s on one H200.", "a search of a defect's sites and shapes, with the learned potential PET-OMat, 2 runs (216 to 609 atoms): 57 to 94 s each on 16 vCPUs (AMD EPYC, Intel Xeon).", "PBEsol relaxation of the defect in the dipole's cell, with a search for lower electronic states, in our DFT code, 5 runs (609 atoms): 184 to 202 s each on one H200.", "PBEsol single point of the host alone in the dipole's cell, on a finer mesh, in our DFT code (609 atoms): 94 s on one H100.", "PBEsol single point of the defect in the dipole's cell, on a finer mesh, in our DFT code, 2 runs (609 atoms): 108 to 115 s each on one H200.", "r²SCAN single point of the defect in the dipole's cell, with a search for lower electronic states, in our DFT code (609 atoms): 286 s on one H200.", "r²SCAN single point of the host alone in the dipole's cell, with a search for lower electronic states, in our DFT code (609 atoms): 256 s on one H100.", "RPBE single point of the defect in the dipole's cell, with a search for lower electronic states, in our DFT code (609 atoms): 175 s on one H200.", "RPBE single point of the host alone in the dipole's cell, with a search for lower electronic states, in our DFT code (609 atoms): 140 s on one H200.", "PBEsol relaxation of the host alone in the perfect supercell, with a search for lower electronic states, in our DFT code (216 atoms): 694 s on 16 vCPUs (AMD EPYC).", "PBEsol relaxation of the defect in the perfect supercell, with a search for lower electronic states, in our DFT code (216 atoms): 1,062 s on 16 vCPUs (AMD EPYC).", "PBEsol single point of the host alone in the perfect supercell, on a finer mesh, in our DFT code (216 atoms): 24 s on one H100.", "PBEsol single point of the defect in the perfect supercell, on a finer mesh, in our DFT code (216 atoms): 27 s on one H200.", "r²SCAN single point of the defect in the perfect supercell, with a search for lower electronic states, in our DFT code (216 atoms): 2,032 s on 16 vCPUs (AMD EPYC).", "r²SCAN single point of the host alone in the perfect supercell, with a search for lower electronic states, in our DFT code (216 atoms): 1,395 s on 16 vCPUs (AMD EPYC).", "RPBE single point of the defect in the perfect supercell, with a search for lower electronic states, in our DFT code (216 atoms): 968 s on 16 vCPUs (AMD EPYC).", "RPBE single point of the host alone in the perfect supercell, with a search for lower electronic states, in our DFT code (216 atoms): 748 s on 16 vCPUs (AMD EPYC)."]}